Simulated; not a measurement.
{"series": "Adsorption of BCl3 on fluorinated crystalline oxides, beyond DFT", "what_changes": "the oxide", "about": "These values are gathered from the members' own records, and the series may have further members that aren't given here. A pair of members is compared in the methods that have both. The methods disagree on it if two put it in opposite orders, each by more than any stated margin, and it's otherwise too close to tell if one is within that margin. Signs are counted likewise. A percentage is null where the mean size is within the margin. Agreement between methods doesn't show that they're right.", "quantities": [{"quantity": "adsorption energy, in eV", "methods_and_checks": ["Plane-wave PAW DFT, with one adsorbate in a periodic slab's cell. A learned potential proposed the poses, r²SCAN+rVV10 relaxed the best, and the other functionals took its lowest structure, which they relaxed again on metals and left as it was elsewhere, so another form may be lower in them. Each value is for the lowest structure found in which the adsorbate stays whole, counted from the clean slab and the free adsorbate, and is negative for binding. A member that reacted in every start, or in effect in its lowest structure, is missing. Reactions weren't searched for and no barrier was calculated, so a member with no remark on a lower product may be only metastable too. Members can also differ in their cell, as each one's coverage shows, and unlike surfaces in their slab's thickness and in how fully they're ended. The methods beyond DFT are single points on r²SCAN+rVV10's structures. The RPA takes the whole slab and PBEsol's orbitals, and rSE adds renormalised single excitations. A CCSD(T)-corrected value is RPA+rSE's on the slab, or failing that r²SCAN+rVV10's, plus CCSD(T)'s difference from it on a capped cluster."], "members": [{"member": "fluorinated α-Al₂O₃(0001), with 15.3 bridging F per nm²", "note": "0.7 per nm²; no bond to the surface; in r²SCAN+rVV10 its class is unchecked against measurements; in RPA+rSE its class is unchecked against measurements", "RPA+rSE": -0.25, "RPA": -0.2, "r²SCAN+rVV10": -0.31, "rev-vdW-DF2": -0.26, "RPBE-D3": -0.29, "HSE06-D3": -0.39, "ωB97M-V": -0.34}, {"member": "fluorinated monoclinic HfO₂(-111), with 18.3 F per nm²", "note": "0.8 per nm²; no bond to the surface; counted from a metastable form of the clean slab; in r²SCAN+rVV10 its class is unchecked against measurements; in RPA+rSE its class is unchecked against measurements", "RPA+rSE": -0.41, "RPA": -0.32, "r²SCAN+rVV10": -0.44, "rev-vdW-DF2": -0.32, "RPBE-D3": -0.29, "HSE06-D3": -0.51, "ωB97M-V": -0.48}], "agreement": {"margin": 0.05, "all methods": {"on_each_member's_sign": {"agree": 2, "disagree": 0}, "on_each_pair's_order": {"agree": 0, "disagree": 0, "too_close_to_tell": 1}}, "RPA against RPA+rSE": {"on_each_member's_sign": {"agree": 2, "disagree": 0}, "on_each_pair's_order": {"agree": 1, "disagree": 0}, "mean_difference": 0.07, "mean_absolute_difference_as_percent_of_the_mean_size": 21.2, "mean_absolute_difference_in_changes_between_members_as_percent_of_their_mean_size": 25.0}, "r²SCAN+rVV10 against RPA+rSE": {"on_each_member's_sign": {"agree": 2, "disagree": 0}, "on_each_pair's_order": {"agree": 1, "disagree": 0}, "mean_difference": -0.045, "mean_absolute_difference_as_percent_of_the_mean_size": 13.6, "mean_absolute_difference_in_changes_between_members_as_percent_of_their_mean_size": 18.7}, "rev-vdW-DF2 against RPA+rSE": {"on_each_member's_sign": {"agree": 2, "disagree": 0}, "on_each_pair's_order": {"agree": 1, "disagree": 0}, "mean_difference": 0.04, "mean_absolute_difference_as_percent_of_the_mean_size": 15.2, "mean_absolute_difference_in_changes_between_members_as_percent_of_their_mean_size": 62.5}, "RPBE-D3 against RPA+rSE": {"on_each_member's_sign": {"agree": 2, "disagree": 0}, "on_each_pair's_order": {"agree": 0, "disagree": 0, "too_close_to_tell": 1}, "mean_difference": 0.04, "mean_absolute_difference_as_percent_of_the_mean_size": 24.2, "mean_absolute_difference_in_changes_between_members_as_percent_of_their_mean_size": 100.0}, "HSE06-D3 against RPA+rSE": {"on_each_member's_sign": {"agree": 2, "disagree": 0}, "on_each_pair's_order": {"agree": 1, "disagree": 0}, "mean_difference": -0.12, "mean_absolute_difference_as_percent_of_the_mean_size": 36.4, "mean_absolute_difference_in_changes_between_members_as_percent_of_their_mean_size": 25.0}, "ωB97M-V against RPA+rSE": {"on_each_member's_sign": {"agree": 2, "disagree": 0}, "on_each_pair's_order": {"agree": 1, "disagree": 0}, "mean_difference": -0.08, "mean_absolute_difference_as_percent_of_the_mean_size": 24.2, "mean_absolute_difference_in_changes_between_members_as_percent_of_their_mean_size": 12.5}}}]}